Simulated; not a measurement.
{"formula": "La2RuAg", "space_group": "P4/mmm", "property": "plasma frequency and Fermi velocity", "method": {"name": "r²SCAN", "program": "The DFT code and BoltzTraP2 26.3.1", "known_error": "In our tests on 28 metals, its plasma frequencies missed the measured ones by 13% in the median and were mostly too high, most of all in the magnets Fe and FeSn, at 1.7 and 2.6 times the measured."}, "notes": ["BoltzTraP2 interpolated the bands from 1260 irreducible k-points. The sums over the Fermi surface are at 300 K, without spin–orbit coupling. The plasma frequency is Drude's, unscreened. All electrons are taken to have one mean free path λ, which isn't calculated. Correlations that make electrons heavier are left out."], "values": {"plasma_frequency_eV": 4.16, "rms_fermi_velocity_1e5_m_per_s": 4.92, "resistivity_times_mean_free_path_1e-16_ohm_m2": 14.7, "lowest_plasma_frequency_eV": 3.48, "highest_plasma_frequency_eV": 4.46, "resistivity_times_mean_free_path_along_best_axis_1e-16_ohm_m2": 12.9, "resistivity_times_mean_free_path_along_worst_axis_1e-16_ohm_m2": 20.2}, "structure": {"cell": {"a": 3.536, "c": 7.987}, "sites": [["La", "2g", 0, 0, 0.2211], ["Ru", "1c", 0.5, 0.5, 0], ["Ag", "1d", 0.5, 0.5, 0.5]], "relaxed_in": "r²SCAN", "starting_structure": "a guess, made by putting other elements into a known structure and scaling its cell"}, "ground_state": {"method": "r²SCAN", "program": "dft", "energy_above_hull_meV_per_atom": 39, "magnetic_order": "none"}, "notes_on_the_results": {"notes": ["The plasma frequency is 4.46 eV in the ab plane and 3.48 along c, with a root mean square of 4.16. On their own k-mesh, these sums have 0.68 states per eV and atom at the Fermi level.", "The resistivity times λ is 12.9 × 10⁻¹⁶ Ω m² in the ab plane and 20.2 along c, with a harmonic mean of 14.7."]}, "run_times": {"this_property": ["r²SCAN single point with band energies, 6 runs (4 atoms, 432 k-points): from 9 s (bands at 196 k-points) to 55 s (bands at 455 k-points) on 4 vCPUs, summing to 2.8 min.", "r²SCAN single point with band energies (4 atoms, 432 k-points, bands at 1,260 k-points): 11 s on 16 vCPUs (Intel Xeon).", "BoltzTraP2, band interpolation and Boltzmann transport, 4 runs (4 atoms): from 3 s (4 bands, 75 irreducible k-points) to 11 s (5 bands, 1,260 irreducible k-points) on 4 vCPUs (AMD EPYC), summing to 25 s.", "Together these used 16 vCPU-minutes."]}}